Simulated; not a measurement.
{"film": "amorphous In–Ga–Zn oxide (In:Ga:Zn = 2:1:1)", "defect": "one added O", "series": "Added O atoms in amorphous In–Ga–Zn oxide (In:Ga:Zn = 2:1:1), from site to site", "method": "Plane-wave PAW DFT in our DFT code, at the one k-point (¼, ¼, ¼) and at the film's own fixed lattice. r²SCAN found the structures, with the middle of a smooth cutoff at 330 eV in the searches and then at 540 eV. HSE06, DD-PBE0 and HISS are single points at those structures, at 510 eV. DD-PBE0 has 1/ε∞ = 0.267 of exact exchange, by the film's calculated ε∞, and HISS is a double range-separated hybrid. An even number of electrons was relaxed without spin, and then tested for a lower magnetic state in r²SCAN, but in the hybrids only at a peroxide's saddles with a narrow gap. \"HSE06, relaxed\" is no single point, but has each structure converged again in HSE06. At each charge DFT relaxed starting structures about the site. Where a first round of those gave a form of the wanted sort, with an even number of electrons, a learned potential proposed more. The lowest form of that sort was taken, which needn't be the lowest in the cell. Where hops were searched, it then settled, step by step, into any lower minimum that it reaches with its charge kept, either over less than 0.2 eV or, if that minimum is no hop away, by a way no higher than its lowest hop. The film wasn't annealed about it. At −2 the added O is an oxide ion like the rest, and is taken to be the one that is left over when all O are matched to the perfect film's sites by the least movement. At 0 two O are bonded, as a peroxide. The first starts lay within about 3.5 Å of the chosen O, and were followed wherever they relaxed to. The charge −1, which has one hole within 4.2 Å of the added O, was searched from their forms. A single hole counts as trapped if two atoms have at least 0.45 of its spin in r²SCAN, by Hirshfeld's moments. r²SCAN tends to spread a hole, and to distort the film too little about it. It may find none where a hybrid would, and the hybrids' single points may bind one too weakly. That, or a missed form, would make the correlation energy U too low. So a hole was also relaxed in HSE06 directly, with the metals pushed back from one O near the defect, and the spin set there. It began from r²SCAN's lowest minimum, or from the form with no hole, and r²SCAN's starts may include its result. In \"HSE06, relaxed\", levels and comparisons between sites take the lower of the two forms, unless that hole went over 4.2 Å away. Where it's over 0.1 eV the lower, those comparisons leave out the other methods' values that involve this charge, as a film's means always do. They leave out those values in every method where HSE06's hole didn't stay at the defect, and r²SCAN's lies over 0.2 eV above one that spread or went elsewhere. A hop moves the defect by over 1.5 Å, or changes which anions are bonded to each other. It keeps its charge all the way, and in r²SCAN has a barrier back of at least 0.15 eV. Ways on which the charge leaves for a band weren't aimed at, and don't count. An oxide ion often moves by pushing on the next, so any O within 3 Å of it may make that move. But where the spare's own place moves no more than 1.5 Å, it's called a rearrangement, and isn't ranked among the ion's hops. A peroxide's paths were searched without spin, so a lower one on which its two holes part would be missed. A hop's barrier is r²SCAN's highest saddle over the start, with no zero-point energy or correction for images. Where it has several, those within 0.1 eV of that one were tested too, and some lower ones, as where its prefactor is large. So was every saddle at which a peroxide's bond is over 1.6 Å long, or shared with a third O, as the hybrids raise those. Its rate adds the waiting time over any of them that lengthens the wait by a quarter or more in some method. An untested one may still be the slowest. A rate is along that one way, and counts no time in any minimum but the start. A hop's end may fall further. A single hop may be undone, so these aren't the activation energies of diffusion. Climbing-image nudged elastic bands (NEBs) ran towards the likeliest neighbouring minima. A saddle was sought at each hump, and any that converged was relaxed down both sides, until saddles, or NEBs with no hump, joined the two ends, or a few rounds had run. The lowest hops found are given, with each sort of end in turn. Rates are from harmonic transition-state theory with quantum modes and no thermal expansion, times Skodje and Truhlar's tunnelling factor for a parabolic barrier. A prefactor is one saddle's rate divided by exp(−barrier/kT), so it includes the zero-point energy, which the barrier leaves out. Every method's rate has r²SCAN's prefactor, in which any other mode within 15 cm⁻¹ of zero counts as 15. The modes are the whole cell's, at the lower cutoff. Structures and charges are r²SCAN's. A way that was still unjoined after a few rounds of NEBs was dropped, unless those put it under every joined hop, in which case more were run. In, Ga and Zn count as bonded to O, F or N within 2.65, 2.35 and 2.5 Å, and to Cl within 0.35 more. Two anions are bonded within 2.1 Å, or 2.3 with Cl. A metal's count of O leaves out an added O₂. Its bond to O is broken or made if it passes that length by 0.15 Å on both sides.", "film's_making": "The film is modelled by 8 cubic, periodic and stoichiometric cells of 171 atoms, with no surface and no hydrogen of their own. A learned potential cooled each from a melt, at 10 K/ps from 1,900 to 700 K, at no pressure. r²SCAN relaxed the cells to zero pressure, though a cube keeps a shear stress of about 1 GPa, and aged them: it put a vacancy (neutral, and +2) or a proton at each O, or a hydride beside each metal atom, relaxed, undid that and relaxed again, and kept any form that was over 0.04 eV lower with no O–O or metal–metal bond. A wider search can still find lower ones. A sputtered or ALD film isn't made so, and its structure may differ.", "known_errors": "At 14 sites of seven such defects in two compositions, r²SCAN's search was repeated with about twice the starts and paths. Two, of F and Cl in an O's place, found lower starts and hadn't ended. Of the others' 14 lowest barriers, eight stayed within 0.05 eV, and six fell, by 3 to 23%, so a lower hop is often missed. Converged again in cells four times as large, in r²SCAN at the lower cutoff, 13 barriers moved by 0.06 eV (root mean square; 4% of their mean), and one of them by about 20%. Another, which moves 26 atoms, didn't converge there. At the same structures, 94 r²SCAN barriers, none of them O₂'s, differed in VASP by 0.05 eV (root mean square; 4% of their mean), and the oxide ion's by 9%. Against the RPA at the same structures, 131 barriers of F, Cl, N₂ and the oxide ion differed by 8% in r²SCAN, 4% in HSE06, 5% in DD-PBE0 and 14% in HISS (root mean squares, over their mean of 1.3 eV). But 31 of a peroxide were on average 5% under the RPA's in r²SCAN, and 28% over it in HSE06, 33% in DD-PBE0 and 55% in HISS. These defects' prefactors weren't tested, and nor was the harmonic approximation.", "lab_check": "We know of no measured barrier or rate that is surely this defect's, so these values are unchecked.", "cell": {"atoms": "In36 Ga18 Zn18 O99", "side_Å": 13.0, "film's_density_g/cm³": 6.1}, "site": "cell 4, site 79, an O that was chosen at random, apart from its cell's others", "charges": [{"charge": "−2", "start": {"it_is": "an oxide ion", "its_anions": [{"atom": "O", "its_metals_(and_how_many_O_each_has)": "In at 2.10 Å (5 O), In at 2.16 Å (6 O), In at 2.18 Å (6 O), Zn at 2.19 Å (5 O)", "Bader_charge_e": -1.28}]}, "other_charges'_lowest_forms,_with_electrons_at_the_conduction_edge": {"0": {"away_Å": 3.3, "over_this_start,_with_that_move_but_no_barrier_eV": {"r²SCAN": 1.57, "HSE06": 1.82, "DD-PBE0": 2.56, "HISS": 2.64, "HSE06, relaxed": 1.92}}, "−1": {"away_Å": 0.1, "over_this_start,_with_that_move_but_no_barrier_eV": {"r²SCAN": 0.81, "HSE06": 1.45, "DD-PBE0": 1.87, "HISS": 2.12, "HSE06, relaxed": 1.3}}}, "search": "22 relaxations at neighbouring places, 15 NEBs and 15 saddles, some of which may be the same", "hops": [{"hop": "the spare oxide ion moves on", "the_spare's_place_moves,_whichever_O_takes_it,_by_Å": 1.53, "saddles_on_the_way": 1, "film's_change": {"furthest_move": "O by 1.53 Å", "move_over_0.5_Å": "3 O and 1 Zn", "bonds_broken": "1 In–O and 2 Zn–O", "bonds_made": "1 In–O, 1 Ga–O and 2 Zn–O"}, "saddle": {"its_unstable_mode_moves_most": "O", "moving_O's_metals": "Zn at 2.04 Å (5 O), In at 2.10 Å (6 O), In at 2.16 Å (6 O)", "atoms_within_3.5_Å_of_the_moving_O_xyz": "O 0.00 0.00 0.00; Zn -1.86 -0.03 -0.84; In -0.37 1.17 1.70; In 0.91 -1.68 -1.01; Ga 0.73 2.16 -1.24; O -0.91 -1.28 -2.10; O -2.39 1.10 0.73; O 1.39 -2.16 1.04; O 1.00 0.85 -2.49; O 0.17 2.84 0.47; In -0.43 -2.19 2.07; O 1.79 1.04 2.27; O 3.12 -0.61 -0.49; O -0.90 -0.30 3.14; In 2.85 -0.80 1.79; O -2.36 1.39 -2.15", "imaginary_wavenumber_cm⁻¹": 165}, "end": {"it_is": "an oxide ion", "its_anions": [{"atom": "O", "its_metals_(and_how_many_O_each_has)": "Ga at 1.93 Å (5 O), Zn at 2.16 Å (5 O), In at 2.16 Å (6 O), In at 2.34 Å (6 O)", "Bader_charge_e": -1.31}]}, "end_over_the_start_eV": {"r²SCAN": 0.56, "HSE06": 0.63, "DD-PBE0": 0.64, "HISS": 0.73, "HSE06, relaxed": 0.64}, "barrier_eV": {"r²SCAN": 0.9, "HSE06": 0.97, "DD-PBE0": 0.98, "HISS": 1.06, "HSE06, relaxed": 0.97}, "barrier's_range_across_methods": {"eV": 0.16, "percent_of_their_mean": 17}, "zero-point_change_eV": -0.02, "rates": {"100 °C": {"prefactor_THz": 19.0, "log10_of_the_rate_per_second": {"r²SCAN": 1.2, "HSE06": 0.2, "DD-PBE0": 0.1, "HISS": -1.0, "HSE06, relaxed": 0.1}, "range_in_decades": 2.2}, "250 °C": {"prefactor_THz": 18.0, "log10_of_the_rate_per_second": {"r²SCAN": 4.6, "HSE06": 3.9, "DD-PBE0": 3.8, "HISS": 3.0, "HSE06, relaxed": 3.9}, "range_in_decades": 1.6}, "400 °C": {"prefactor_THz": 18.0, "log10_of_the_rate_per_second": {"r²SCAN": 6.5, "HSE06": 6.0, "DD-PBE0": 5.9, "HISS": 5.3, "HSE06, relaxed": 6.0}, "range_in_decades": 1.2}}}, {"hop": "the spare oxide ion moves on", "the_spare's_place_moves,_whichever_O_takes_it,_by_Å": 11.72, "saddles_on_the_way": 5, "film's_change": {"furthest_move": "O by 1.96 Å", "move_over_0.5_Å": "16 O, 3 Zn, 2 In and 2 Ga", "bonds_broken": "6 In–O, 2 Ga–O and 6 Zn–O", "bonds_made": "6 In–O, 5 Ga–O and 3 Zn–O"}, "saddle": {"its_unstable_mode_moves_most": "In", "moving_O's_metals": "Ga at 1.83 Å (4 O), Zn at 1.96 Å (5 O), Zn at 2.24 Å (5 O), In at 2.64 Å (5 O)", "atoms_within_3.5_Å_of_the_moving_O_xyz": "O 0.00 0.00 0.00; Ga -0.53 0.77 -1.57; Zn 1.21 1.16 1.02; Zn -1.80 -1.14 0.68; In 1.56 -2.06 0.51; O -0.31 -2.83 0.08; O -1.36 -0.65 -2.43; O 2.68 -0.48 1.26; O -1.80 2.19 -1.27; O -3.10 0.24 0.16; O 0.80 1.53 -2.62; O -0.27 2.84 1.41; Zn -1.30 -2.49 -1.61; O 1.01 0.97 2.91; In -2.41 2.13 0.90; O 2.87 1.77 -0.16", "imaginary_wavenumber_cm⁻¹": 62}, "end": {"it_is": "an oxide ion", "its_anions": [{"atom": "O", "its_metals_(and_how_many_O_each_has)": "Ga at 1.91 Å (4 O), In at 2.09 Å (6 O), In at 2.17 Å (5 O), In at 2.61 Å (6 O)", "Bader_charge_e": -1.3}]}, "end_over_the_start_eV": {"r²SCAN": 0.22, "HSE06": 0.27, "DD-PBE0": 0.27, "HISS": 0.3, "HSE06, relaxed": 0.26}, "barrier_eV": {"r²SCAN": 0.95, "HSE06": 1.06, "DD-PBE0": 1.06, "HISS": 1.16, "HSE06, relaxed": 1.04}, "barrier's_range_across_methods": {"eV": 0.2, "percent_of_their_mean": 19}, "zero-point_change_eV": -0.01, "rates": {"100 °C": {"prefactor_THz": 3.9, "log10_of_the_rate_per_second": {"r²SCAN": -0.3, "HSE06": -1.7, "DD-PBE0": -1.8, "HISS": -3.0, "HSE06, relaxed": -1.4}, "range_in_decades": 2.7}, "250 °C": {"prefactor_THz": 4.1, "log10_of_the_rate_per_second": {"r²SCAN": 3.4, "HSE06": 2.4, "DD-PBE0": 2.4, "HISS": 1.5, "HSE06, relaxed": 2.6}, "range_in_decades": 2.0}, "400 °C": {"prefactor_THz": 4.2, "log10_of_the_rate_per_second": {"r²SCAN": 5.5, "HSE06": 4.7, "DD-PBE0": 4.7, "HISS": 4.0, "HSE06, relaxed": 4.9}, "range_in_decades": 1.5}}, "notes": ["Much of the cell rearranges on the way, so its barrier and prefactor may depend strongly on the cell's size."]}], "barriers_of_the_other_hops_that_were_found,_in_r²SCAN_at_the_lower_cutoff_eV": [1.24, 1.78, 2.05], "notes": ["r²SCAN's search also met a minimum 0.22 eV under the start, with the defect 4.1 Å away and 11 of the atoms moved by over 0.5 Å.", "In r²SCAN, another charge's lowest form lies under the top of every hop that was found, so it may sooner change its charge. Doing so in place may take more."]}, {"charge": "0", "start": {"it_is": "a peroxide ion", "bonds": ["O–O at 1.467 Å"], "its_anions": [{"atom": "O", "its_metals_(and_how_many_O_each_has)": "Zn at 1.92 Å (4 O), In at 2.15 Å (6 O)", "Bader_charge_e": -0.71}, {"atom": "O", "its_metals_(and_how_many_O_each_has)": "Zn at 2.07 Å (5 O), In at 2.15 Å (5 O)", "Bader_charge_e": -0.69}]}, "other_charges'_lowest_forms,_with_electrons_at_the_conduction_edge": {"−1": {"away_Å": 3.4, "over_this_start,_with_that_move_but_no_barrier_eV": {"r²SCAN": -0.76, "HSE06": -0.37, "DD-PBE0": -0.69, "HISS": -0.52, "HSE06, relaxed": -0.62}}, "−2": {"away_Å": 3.3, "over_this_start,_with_that_move_but_no_barrier_eV": {"r²SCAN": -1.57, "HSE06": -1.82, "DD-PBE0": -2.56, "HISS": -2.64, "HSE06, relaxed": -1.92}}}, "search": "39 relaxations at neighbouring places, 31 NEBs and 42 saddles, some of which may be the same", "hops": [{"hop": "the O–O bond passes to another pair of O", "saddles_on_the_way": 3, "film's_change": {"furthest_move": "O by 1.98 Å", "move_over_0.5_Å": "3 O", "bonds_broken": "2 In–O and 1 Zn–O", "bonds_made": "2 In–O and 2 Zn–O"}, "saddle": {"its_unstable_mode_moves_most": "O", "bonds": ["O–O at 1.837 Å", "O–O at 1.998 Å"], "its_anions": [{"atom": "O", "its_metals_(and_how_many_O_each_has)": "Ga at 1.85 Å (4 O), Zn at 1.92 Å (4 O), In at 2.33 Å (6 O)", "Bader_charge_e": -1.02}, {"atom": "O", "its_metals_(and_how_many_O_each_has)": "Zn at 1.95 Å (5 O), In at 2.16 Å (5 O), In at 2.17 Å (6 O)", "Bader_charge_e": -1.07}, {"atom": "O", "its_metals_(and_how_many_O_each_has)": "Zn at 1.94 Å (5 O), Zn at 2.31 Å (5 O)", "Bader_charge_e": -0.65}], "moving_O's_metals": "Zn at 1.94 Å (5 O), Zn at 2.31 Å (5 O)", "atoms_within_3.5_Å_of_the_moving_O_xyz": "O 0.00 0.00 0.00; O 1.51 1.05 -0.09; Zn -0.86 1.36 -1.08; O -1.42 -1.36 0.34; Zn -0.84 -0.63 2.06; Ga 2.41 -0.52 -0.49; Zn 1.14 1.77 1.65; O 1.86 -2.08 0.25; O -0.61 1.33 2.39; O -0.39 0.44 -2.91; In -0.11 -2.97 -0.30; O -2.83 0.63 -1.61; O 2.31 -0.69 -2.32; Ga 0.72 -1.03 -3.11; O 0.19 2.91 -1.75; O -1.91 2.82 0.01; Ga -2.17 2.07 1.66; O 0.56 -1.28 3.20", "imaginary_wavenumber_cm⁻¹": 300}, "end": {"it_is": "a peroxide ion", "bonds": ["O–O at 1.522 Å"], "its_anions": [{"atom": "O", "its_metals_(and_how_many_O_each_has)": "Ga at 1.89 Å (4 O), Zn at 1.96 Å (4 O), In at 2.44 Å (6 O)", "Bader_charge_e": -0.81}, {"atom": "O", "its_metals_(and_how_many_O_each_has)": "Zn at 1.93 Å (5 O), Zn at 2.46 Å (5 O)", "Bader_charge_e": -0.66}]}, "end_over_the_start_eV": {"r²SCAN": 0.81, "HSE06": 0.88, "DD-PBE0": 0.88, "HISS": 0.93, "HSE06, relaxed": 0.85}, "barrier_eV": {"r²SCAN": 1.05, "HSE06": 1.43, "DD-PBE0": 1.47, "HISS": 1.75, "HSE06, relaxed": 1.44}, "barrier's_range_across_methods": {"eV": 0.7, "percent_of_their_mean": 49}, "zero-point_change_eV": -0.05, "rates": {"100 °C": {"prefactor_THz": 98.0, "log10_of_the_rate_per_second": {"r²SCAN": -0.2, "HSE06": -5.3, "DD-PBE0": -5.9, "HISS": -9.6, "HSE06, relaxed": -5.4}, "range_in_decades": 9.4}, "250 °C": {"prefactor_THz": 81.0, "log10_of_the_rate_per_second": {"r²SCAN": 3.8, "HSE06": 0.1, "DD-PBE0": -0.3, "HISS": -2.9, "HSE06, relaxed": 0.1}, "range_in_decades": 6.7}, "400 °C": {"prefactor_THz": 75.0, "log10_of_the_rate_per_second": {"r²SCAN": 6.0, "HSE06": 3.2, "DD-PBE0": 2.9, "HISS": 0.8, "HSE06, relaxed": 3.1}, "range_in_decades": 5.2}}}], "barriers_of_the_other_hops_that_were_found,_in_r²SCAN_at_the_lower_cutoff_eV": [1.11, 1.37, 1.4, 1.69, 1.69, 1.71], "notes": ["In r²SCAN, HSE06, DD-PBE0, HISS and relaxed HSE06, another charge's lowest form lies under the top of every hop that was found, so it may sooner change its charge in a film that has free electrons. Doing so in place may take more."]}], "note_on_the_runs": "A run of rough relaxations has up to four, with the time of all and the steps of the longest.", "run_times": ["rough r²SCAN relaxations of a search, in our DFT code, 24 runs (172 atoms): 353 to 1,605 s each on 4 vCPUs (AMD EPYC, AMD EPYC 9755, Intel Xeon).", "rough r²SCAN bands, with their saddles and descents, in our DFT code, 46 runs (172 atoms): 378 to 4,248 s each on 4 vCPUs (AMD EPYC, AMD EPYC 9755, Intel Xeon).", "r²SCAN saddle search and single point, in our DFT code, 3 runs (172 atoms): 282 to 474 s each on 8 vCPUs (AMD EPYC 9755).", "single points in HSE06, DD-PBE0, HISS, with the search for lower states, in our DFT code, 6 runs (172 atoms): 39 to 46 s each on one H100.", "HSE06 saddle search and single point, in our DFT code, 3 runs (172 atoms): 31 to 42 s each on one H100.", "r²SCAN relaxation and single point, in our DFT code, 3 runs (172 atoms): 256 to 306 s each on 8 vCPUs (AMD EPYC 9755).", "HSE06 relaxation and single point, in our DFT code, 3 runs (172 atoms): 24 to 25 s each on one H100.", "the whole cell's rough r²SCAN force constants, by finite differences, in our DFT code, 6 runs (172 atoms): 193 to 231 s each on one H100.", "single points in r²SCAN, HSE06, DD-PBE0, HISS, with the search for lower states, in our DFT code, 2 runs (172 atoms): 60 to 61 s each on one H100."]}